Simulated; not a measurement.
{"material": "Pm-3m LiTl(110) on P2₁2₁2₁ Ag₂GeO₃(001)", "family": "metals on semiconductors and insulators", "design": {"substrate": "Ag2GeO3", "film": "LiTl", "fit": 1}, "method": "One abrupt interface between two stoichiometric slabs in vacuum, at 0 K, with the film strained to the substrate. Indices are on the axes of each space group's standard setting. Each crystal was relaxed beforehand in r²SCAN+rVV10 in VASP. The learned potential PET-MAD ranked its faces and endings, and with D3 chose the arrangement, and but for magnetic metals and some other magnets set the film's thinning and inner displacements and each slab's far face, which DFT holds as they are. r²SCAN+rVV10 in our DFT code (PAW, 480 eV, dipole correction) relaxed up to 6 Å on each side of the interface, and the same atoms of each slab alone, for up to three pairs of endings. The values are those of the pair with the highest work of separation less the cost of its two cuts, which is the potential's less what the bare slabs gain in DFT. Band edges are those of the unstrained bulk crystals in HSE06, plus any spin–orbit shift from r²SCAN in VASP, lined up by the atoms' potentials in each slab's middle, and followed to the interface along any field there.", "check_against_measurements": {"summary": "The barriers were compared with published measurements on 249 pairs, whatever face was measured and with a pair's two barriers related by its measured gap, and were 0.45 eV off for electrons and 0.53 for holes (root mean square), with the largest misses on wide gaps. Their differences between two substrates under one metal beat predicting none, though for electrons only narrowly without the gaps of over 5 eV, but those between two metals on one substrate didn't: they were 0.44 eV off against 0.38, though 70% of those measured at 0.2 eV or more had the right sign. The works were compared with those of 62 pairs, mostly from liquid drops on ceramics or glass and then raised by 28% (the median by which the solid metals' calculated surface energies exceed their liquids' measured surface tensions), and were 0.76 J/m² too high on average, most of all on nitrides, SiC and diamond, and their differences were worse than predicting none (1.04 against 0.54 J/m²). The dipole is unchecked. Where two metals' barriers were calculated to differ by 0.65 eV or more, the measured difference was typically a third of that, so a ranking of metals is the calculation's, and may not hold in real contacts. The 25 electron barriers that were calculated at 0.6 eV or less, with 1.5 eV or more for holes, were 0.5 eV too low on average. About a fifth of the library was added after this comparison: most of its magnets, ordered alloys and semimetals, every crystal of over 24 atoms, and those with Pr, Nd or a noble gas. Eleven electron barriers with those metals, seven of them Cr's, were then 0.77 eV off, or 0.43 without Cr on BN, which was 2.2 eV too low. Three more were stopped unfinished.", "properties": {"electron barrier": {"bar": "missed, with an error in a change of substrate of 0.63 eV, against a bar of 0.40 and 1.31 for predicting no change", "least_change_taken_as_resolved": "0.65 eV"}, "hole barrier": {"bar": "missed, with an error in a change of substrate of 0.80 eV, against a bar of 0.40 and 1.71 for predicting no change", "least_change_taken_as_resolved": "0.8 eV"}}, "failed": {"a barrier's change between two metals on one substrate": "an error of 0.44 eV, against a bar of 0.40 and 0.38 for predicting no change", "work of separation": "an error in a change of 1.04 J/m², against a bar of 0.45 and 0.54 for predicting no change"}}, "known_limit": "Against measurements of liquid metals on crystals with a gap, this method's works of separation did worse than predicting no change. They are those of ideal, clean faces, and can be many times the measured ones, above all on diamond, SiC and nitrides.", "warnings": ["Nothing tests how far the two crystals would react in time, or whether this interface could be grown. Other faces, endings or oxygen contents can give very different values."], "caution": "Some of these results are doubtful; see the notes after them.", "substrate": {"formula": "Ag2GeO3", "space_group": "P2_12_12_1", "lattice_lengths_A": [4.652, 6.931, 10.489], "face": "(001)", "cells_in_the_ending": 1, "outer_planes_before_relaxing": "AgO, Ag at 1.1 Å, GeO₂ at 1.8 Å, GeO₂ at 2.9 Å", "on_the_relaxed_bare_face": "each element's outermost atom lies at a depth of 0.0 Å for O, 0.6 Å for Ag and 1.5 Å for Ge", "hse06_gap_eV": 1.24, "r2scan_rvv10_gap_without_spin_orbit_coupling_eV": 0.4, "spin_orbit_coupling_included": true, "bare_ionisation_energy_eV": 7.03, "bare_electron_affinity_eV": 5.79}, "film": {"formula": "LiTl", "space_group": "Pm-3m", "lattice_lengths_A": [3.43, 3.43, 3.43], "face": "(110)", "cells_in_the_ending": 1, "outer_planes_before_relaxing": "LiTl, LiTl at 2.4 Å", "on_the_relaxed_bare_face": "each element's outermost atom lies at a depth of 0.0 Å for Li and 0.3 Å for Tl", "note": "The lattice lengths are the unstrained crystal's, and the bare levels the strained film's.", "bare_work_function_eV": 3.57}, "fit": "2 cells of LiTl(110) on 1 of Ag₂GeO₃(001), with [1-10] along [100], in 32.2 Å² and 80 atoms; the film is strained by +1.0% and −4.1% in the plane and +0.3% along its normal", "values": {"electron_barrier_eV": -0.02, "hole_barrier_eV": 1.26, "work_of_separation_J_per_m2": 2.07, "shortest_distance_across_A": 1.83, "interface_dipole_eV": -2.19}, "standard_errors": {"electron_barrier_eV": 0.2, "hole_barrier_eV": 0.2, "interface_dipole_eV": 0.2}, "definitions": {"electron_barrier_eV": "The substrate's conduction edge less the Fermi level.", "hole_barrier_eV": "The Fermi level less the substrate's valence edge.", "work_of_separation_J_per_m2": "The energy to part the interface into two relaxed slabs, with the film still strained.", "shortest_distance_across_A": "The shortest distance between an atom of the substrate and one of the film.", "interface_dipole_eV": "How far joining raises the film's levels against the substrate's, from where a common vacuum level puts them.", "standard_errors": "Rough allowances for tied endings, a field in a slab, charge in r²SCAN's bands or a semimetal's gap on the k-mesh. They aren't statistical, and leave out the method's own error."}, "search": ["the learned potential PET-MAD, with D3's dispersion, relaxed 32 placings, and has a work of separation of 2.07 J/m² for this one", "Ag₂GeO₃ ends, before relaxing and in one cell of its face, in AgO, Ag at 1.1 Å, GeO₂ at 1.8 Å, GeO₂ at 2.9 Å", "LiTl ends, before relaxing and in one cell of its face, in LiTl, LiTl at 2.4 Å"], "other_endings": [], "bonding": "shortest distance across 1.83 Å (Li–O, the film's atom first); contacts within 1.17 times their covalent radii and 0.7 Å of both atoms' shortest: Li–O 6.2 per nm² at 1.83–1.89 Å, Tl–Ag 9.3 per nm² at 2.78–3.02 Å", "structure": {"cell_A": [[4.652, 0.0, 0.0], [0.0, 6.931, 0.0], [0.0, 0.0, 50.4]], "symbols": "Ag O Ag Ge O O O O Ge Ag O Ag Ag O Ag Ge O O O O Ge Ag O Ag Ag O Ag Ge O O O O Ge Ag O Ag Ag O Ag Ge O O O O Ge Ag O Ag Ag O Ag Ge O O O O Ge Ag O Ag Li Tl Li Tl Li Tl Li Tl Li Tl Li Tl Li Tl Li Tl Li Tl Li Tl", "substrate_atoms": 60, "positions_from_the_learned_potential_A": [[2.29, 1.2, 7.4], [1.12, 6.43, 6.77], [4.61, 2.59, 8.17], [0.32, 6.1, 8.22], [3.81, 4.72, 8.27], [4.15, 0.56, 8.88], [2.0, 2.81, 9.17], [1.41, 5.65, 9.6], [2.62, 4.37, 9.57], [2.79, 0.8, 10.45], [3.32, 4.38, 11.19], [0.12, 2.71, 11.4], [4.64, 6.12, 11.84], [1.4, 0.98, 12.05], [1.9, 4.35, 12.95], [2.22, 0.9, 13.6], [3.37, 2.28, 13.63], [3.01, 6.32, 13.85], [0.69, 4.08, 14.68], [1.04, 1.19, 14.91], [4.55, 2.56, 14.94], [4.23, 6.05, 15.58], [3.72, 2.49, 16.48], [2.24, 4.2, 16.63], [2.41, 0.74, 17.14], [0.93, 5.96, 17.29], [0.42, 2.58, 18.2], [0.11, 6.03, 18.84], [3.61, 4.65, 18.87], [3.96, 0.61, 19.1], [1.64, 2.85, 19.92], [1.29, 5.74, 20.15], [2.43, 4.37, 20.18], [2.75, 0.88, 20.83], [3.25, 4.44, 21.73], [0.09, 2.73, 21.88], [4.56, 6.19, 22.39], [1.4, 0.98, 22.54], [1.9, 4.35, 23.44], [2.22, 0.9, 24.08], [3.37, 2.28, 24.12], [3.01, 6.32, 24.34], [0.69, 4.08, 25.17], [1.04, 1.19, 25.39], [4.55, 2.56, 25.43], [4.23, 6.05, 26.07], [3.68, 2.48, 26.95], [2.25, 4.25, 27.13], [2.45, 0.71, 27.65], [0.92, 5.98, 27.84], [0.42, 2.55, 28.57], [0.16, 6.02, 29.42], [3.72, 4.61, 29.44], [4.02, 0.57, 29.81], [1.78, 2.74, 30.21], [1.38, 5.64, 30.68], [2.49, 4.24, 30.67], [2.65, 0.56, 31.62], [3.13, 4.14, 32.28], [0.3, 2.1, 31.77], [2.95, 2.25, 43.63], [0.62, 3.98, 43.53], [0.63, 2.26, 41.05], [2.96, 3.99, 41.23], [2.96, 2.26, 38.74], [0.64, 3.99, 38.74], [0.65, 2.19, 36.48], [2.97, 4.02, 36.35], [2.85, 2.58, 33.26], [0.6, 3.85, 34.2], [2.95, 5.72, 43.63], [0.62, 0.52, 43.53], [0.63, 5.72, 41.05], [2.96, 0.52, 41.23], [2.96, 5.72, 38.74], [0.64, 0.52, 38.74], [0.64, 5.82, 36.35], [2.97, 0.64, 36.02], [2.98, 5.51, 33.48], [0.65, 0.27, 33.8]], "relaxed_positions_A": [[2.29, 1.2, 7.4], [1.12, 6.43, 6.77], [4.61, 2.59, 8.17], [0.32, 6.1, 8.22], [3.81, 4.72, 8.27], [4.15, 0.56, 8.88], [2.0, 2.81, 9.17], [1.41, 5.65, 9.6], [2.62, 4.37, 9.57], [2.79, 0.8, 10.45], [3.32, 4.38, 11.19], [0.12, 2.71, 11.4], [4.64, 6.12, 11.84], [1.4, 0.98, 12.05], [1.9, 4.35, 12.95], [2.22, 0.9, 13.6], [3.37, 2.28, 13.63], [3.01, 6.32, 13.85], [0.69, 4.08, 14.68], [1.04, 1.19, 14.91], [4.55, 2.56, 14.94], [4.23, 6.05, 15.58], [3.72, 2.49, 16.48], [2.24, 4.2, 16.63], [2.41, 0.74, 17.14], [0.93, 5.96, 17.29], [0.42, 2.58, 18.2], [0.11, 6.03, 18.84], [3.61, 4.65, 18.87], [3.96, 0.61, 19.1], [1.64, 2.85, 19.92], [1.29, 5.74, 20.15], [2.43, 4.37, 20.18], [2.75, 0.88, 20.83], [3.25, 4.44, 21.73], [0.09, 2.73, 21.88], [4.56, 6.19, 22.39], [1.4, 0.98, 22.54], [1.9, 4.35, 23.44], [2.22, 0.9, 24.08], [3.37, 2.28, 24.12], [3.01, 6.32, 24.34], [0.69, 4.08, 25.17], [1.04, 1.19, 25.39], [4.55, 2.56, 25.43], [4.23, 6.05, 26.07], [3.68, 2.49, 26.94], [2.24, 4.24, 27.12], [2.47, 0.7, 27.71], [0.92, 5.98, 27.82], [0.41, 2.52, 28.58], [0.15, 5.99, 29.39], [3.69, 4.59, 29.38], [3.99, 0.54, 29.77], [1.77, 2.69, 30.21], [1.36, 5.6, 30.65], [2.49, 4.21, 30.63], [2.61, 0.58, 31.59], [3.17, 4.12, 32.22], [0.27, 2.11, 31.84], [2.92, 2.29, 43.55], [0.6, 4.02, 43.46], [0.61, 2.29, 40.98], [2.93, 4.02, 41.15], [2.94, 2.29, 38.66], [0.61, 4.02, 38.66], [0.69, 2.2, 36.45], [2.96, 4.08, 36.29], [2.83, 2.62, 33.33], [0.59, 3.89, 34.25], [2.92, 5.75, 43.55], [0.6, 0.55, 43.46], [0.61, 5.76, 40.98], [2.93, 0.56, 41.15], [2.94, 5.76, 38.66], [0.61, 0.56, 38.66], [0.66, 5.85, 36.37], [3.02, 0.71, 35.9], [3.01, 5.5, 33.41], [0.71, 0.24, 33.85]], "largest_force_eV_per_A": 0.042}, "notes_on_the_results": {"warnings": ["The Fermi level has reached r²SCAN's own conduction band, whose carriers hold it back, so the barriers are less sure. The edges are read just behind the relaxed atoms.", "A negative barrier's size isn't reliable, since the edges were corrected after the charge had settled, and the k-mesh misses the band's extremum. It means that there is little or no barrier, and that the other is about the gap."]}, "run_times": ["structure search with the learned potential PET-MAD and D3 (80 atoms): 156 s on 16 vCPUs (AMD EPYC).", "r²SCAN+rVV10 potentials and edges of a bulk crystal in our DFT code (24 atoms): 10 s on 16 vCPUs (AMD EPYC).", "HSE06 band edges of a bulk crystal in our DFT code (24 atoms): 21 s on 60 vCPUs (AMD EPYC).", "r²SCAN+rVV10 relaxation of a slab in our DFT code, 3 runs (20 to 80 atoms): 36 to 165 s each on 16 vCPUs (AMD EPYC).", "r²SCAN+rVV10 single point of a slab in our DFT code, 3 runs (20 to 80 atoms): 17 to 168 s each on 16 vCPUs (AMD EPYC)."]}